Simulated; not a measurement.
{"formula": "RaPtCl5", "space_group": "C2/c", "property": "orbital make-up of the electronic states", "method": {"name": "r²SCAN+rVV10, with Löwdin's projections of the states", "program": "our DFT code", "known_error": "In our tests on 61 crystals, our DFT code and VASP agreed within 0.05 eV on a centre and 1 point on a share nine times in ten, but another choice of orbitals often changes a share by 10 to 60% of itself, and typically moves a centre by 0.1 eV, or by 0.3 for an early metal's d and 0.7 for a metal's p."}, "notes": ["Our DFT code projects the states on free atoms' orbitals, made orthogonal by Löwdin's method, and our own script averages over energy, so counts and shares are approximate.", "The values leave out spin–orbit coupling.", "The remaining notes are on the crystal's structure and ground state.", "Nearly all the compounds of Ra from which the hull is built are copies of like elements' compounds, so a missing competing phase is likelier than usual.", "The ground state leaves out spin–orbit coupling, which may narrow its gap.", "r²SCAN+rVV10 can choose the wrong magnetic order, or give one to a crystal that really has none."], "caution": "The crystal's structure or ground state is in some doubt; see the notes after the results.", "values": {"filled_shells": null, "shares_of_the_band_edges_percent": null}, "structure": {"cell": {"a": 11.416, "b": 6.651, "c": 10.468, "beta": 115.52}, "sites": [["Ra", "4e", 0, 0.4973, 0.25], ["Pt", "4a", 0, 0, 0], ["Cl", "4e", 0, 0.9886, 0.25], ["Cl", "8f", 0.1334, 0.2802, 0.5578], ["Cl", "8f", 0.1748, 0.2164, 0.1002]], "relaxed_in": "r²SCAN+rVV10", "starting_structure": "a guess, made by putting other elements into another crystal's structure, with its cell estimated from like compounds, by learned potentials and a fit to DFT's volumes"}, "ground_state": {"method": "r²SCAN+rVV10", "program": "our DFT code", "energy_above_hull_meV_per_atom": 3, "magnetic_order": "antiferromagnetic"}, "notes_on_the_results": {"notes": ["A run for this analysis departs from the ground state's: a moment differs by 0.19 μB and the bands overlap by at least 0.06 eV where they had a gap of 0.37, though this report still divides filled states from empty ones at the valence-band top. So one of the two isn't converged, or they are in different states. For that reason its figures, which follow, don't count as the crystal's values. Filled states per atom, of the shells that this analysis covers, with their centre, and in brackets their mean energies around the 10% and the 90% mark: Pt 5d, 8.3 electrons at −3.61 eV (−5.98 to −1.24); Cl 3p, 5.5 electrons at −3.44 eV (−5.79 to −1.63). Energies are from the valence-band top, and states are counted down to −12 eV, or −17 for Cl 3p. A shell may have gaps between its marks, and a little weight in a distant band can pull either one far out.", "A run for this analysis departs from the ground state's: a moment differs by 0.19 μB and the bands overlap by at least 0.06 eV where they had a gap of 0.37, though this report still divides filled states from empty ones at the valence-band top. So one of the two isn't converged, or they are in different states. For that reason its figures, which follow, don't count as the crystal's values. States within 0.3 eV of the valence-band top: 48% Pt 5d, 44% Cl 3p and 8% in other orbitals. The highest filled state itself is 47% Pt 5d, 45% Cl 3p and 8% in other orbitals. States within 0.3 eV of the conduction-band bottom: 47% Pt 5d, 46% Cl 3p and 7% in other orbitals. The lowest empty state itself is 47% Pt 5d, 45% Cl 3p, 1% Ra 6d and 7% in other orbitals. The analysis covers only Ra 6d, Pt 5d and Cl 3p, so any other shell, such as the s of Ra and Pt, counts among the other orbitals, however large its part.", "The remaining notes are on the crystal's structure and ground state.", "The crystal's strongest bonds, judged by their lengths, formed layers before its relaxation, and now form a three-dimensional network.", "In r²SCAN+rVV10, a gap as narrow as this crystal's is often half the real one, or less."]}, "run_times": {"this_property": ["Our DFT code, r²SCAN+rVV10 single point with density of states, 8 runs (28 atoms, 324-point k-mesh for the density of states, spin-polarised): from 87 s (45 k-points) to 7.9 min (140 k-points) on 16 vCPUs, summing to 27 min.", "Of these, the runs added for the analysis of the shells (methods run: r²SCAN+rVV10) used 3.5 vCPU-hours.", "Of these, the runs added for the analysis of the band edges (methods run: r²SCAN+rVV10) used 3.7 vCPU-hours.", "A calculation may also rest on runs that weren't added for it."]}}